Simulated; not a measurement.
{"formula": "In2Se5", "space_group": "Cc", "property": "effective masses", "method": {"name": "r²SCAN+rVV10 without spin–orbit coupling or phonons, as the bare bands' conductivity masses, averaged over each edge's carriers at 300 K", "program": "The DFT code and BoltzTraP2 26.3.1", "known_error": "In our tests against HSE06 with spin–orbit coupling, r²SCAN's mean masses were 8% off for the electrons of 12 semiconductors and 13% off for the holes of nine, which were mostly too light."}, "notes": ["The layers lie in the ab plane.", "A carrier's mass is the harmonic mean over directions.", "The distance to the next band is the least at one k-point, among the states within 0.1 eV of the edge.", "Coordinates of k are in the reciprocal axes of the conventional cell.", "The remaining notes are on the crystal's structure and ground state.", "The gap in r²SCAN+rVV10 is typically 20 to 30% too narrow, by our tests."], "structure": {"cell": {"a": 4.091, "b": 15.516, "c": 12.247, "beta": 93.76}, "sites": [["In", "4a", 0, -0.0025, 0], ["In", "4a", 0.0418, 0.3797, 0.1914], ["Se", "4a", 0.0438, 0.0156, 0.7234], ["Se", "4a", 0.0786, 0.311, 0.6002], ["Se", "4a", 0.405, 0.3442, 0.4496], ["Se", "4a", 0.4629, 0.2765, 0.7476], ["Se", "4a", 0.4907, 0.1058, 0.4704]], "relaxed_in": "r²SCAN+rVV10", "starting_structure": "a guess, made by putting other elements into another crystal's structure, and relaxing or resizing it with learned potentials"}, "values": {"electron_mass_mₑ": 0.35, "electron_masses_by_direction_mₑ": {"along b": 0.22, "at 12° from [10−1]": 0.41, "at 30° from the normal to the bc plane": 0.61}, "electron_mass_within_layers_mₑ": 0.31, "electron_density_of_states_mass_mₑ": 0.35, "effective_density_of_conduction_states_at_300_K_per_cm3": 5.2e+18, "conduction_bottom_at": "Γ", "distance_to_the_next_conduction_band_eV": 0.28, "hole_mass_mₑ": 1.6, "hole_masses_by_direction_mₑ": {"at 5° from a": 0.99, "along b": 1.4, "at 5° from the normal to the ab plane": 5.0}, "hole_mass_within_layers_mₑ": 1.2, "hole_density_of_states_mass_mₑ": 2.6, "effective_density_of_valence_states_at_300_K_per_cm3": 1.1e+20, "valence_top_at": "zone-boundary point k = (0, 1, 0)", "distance_to_the_next_valence_band_eV": 0.0}, "ground_state": {"method": "r²SCAN+rVV10", "program": "dft", "energy_above_hull_meV_per_atom": 19, "magnetic_order": "none"}, "notes_on_the_results": {"notes": ["The remaining notes are on the crystal's structure and ground state.", "An estimate puts this formula's other structure higher. It rests on a stored DFT result in the DFT code's r²SCAN, shifted by a fit to the scale of the DFT code's r²SCAN+rVV10. Only the shift depends on a structure that a learned potential relaxed."]}, "run_times": {"this_property": ["r²SCAN+rVV10 single point with band energies, 6 runs (14 atoms, 24 k-points): from 16 s (bands at 53 k-points) to 66 s (bands at 320 k-points) on 16 vCPUs, summing to 4.5 min.", "r²SCAN+rVV10 single point with band energies (14 atoms, 24 k-points, bands at 1 k-point): 19 s on 4 vCPUs (AMD EPYC).", "BoltzTraP2, band interpolation and Boltzmann transport (14 atoms, 6 bands, 581 irreducible k-points): 28 s on 4 vCPUs (AMD EPYC).", "Together these used 75 vCPU-minutes."]}}